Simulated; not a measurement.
{"series": "Adsorption of the methylaluminium chlorides on 4H-SiC(0001), with one H on each top Si atom", "what_changes": "the number of Cl", "about": "These values are gathered from the members' own records, and the series may have further members that aren't given here. A pair of members is compared in the methods that have both. The methods disagree on it if two put it in opposite orders, each by more than any stated margin, and it's otherwise too close to tell if one is within that margin. Signs are counted likewise. A percentage is null where the mean size is within the margin. Agreement between methods doesn't show that they're right.", "quantities": [{"quantity": "adsorption energy, in eV", "methods_and_checks": ["Plane-wave PAW DFT, with one adsorbate in a periodic slab's cell. A learned potential proposed the poses, r²SCAN+rVV10 relaxed the best, and the other functionals took its lowest structure, which they relaxed again on metals and left as it was elsewhere, so another form may be lower in them. Each value is for the lowest structure found in which the adsorbate stays whole, counted from the clean slab and the free adsorbate, and is negative for binding. A member that reacted in every start, or in effect in its lowest structure, is missing. Reactions weren't searched for and no barrier was calculated, so a member with no remark on a lower product may be only metastable too. Members can also differ in their cell, as each one's coverage shows, and unlike surfaces in their slab's thickness and in how fully they're ended."], "members": [{"member": "AlMe3", "note": "1.0 per nm²; no bond to the surface; counted from the monomer, though its vapour can be largely dimers; its class is unchecked against measurements", "r²SCAN+rVV10": -0.37, "rev-vdW-DF2": -0.36, "RPBE-D3": -0.39, "HSE06-D3": -0.52, "ωB97M-V": -0.45}, {"member": "AlMe2Cl", "note": "1.0 per nm²; no bond to the surface; counted from the monomer, though its vapour can be largely dimers; its class is unchecked against measurements", "r²SCAN+rVV10": -0.38, "rev-vdW-DF2": -0.37, "RPBE-D3": -0.4, "HSE06-D3": -0.55, "ωB97M-V": -0.46}, {"member": "AlCl3", "note": "1.0 per nm²; Al partly bonded to the surface's H at 2.05 Å; counted from the monomer, though its vapour can be largely dimers; its class is unchecked against measurements", "r²SCAN+rVV10": -0.45, "rev-vdW-DF2": -0.43, "RPBE-D3": -0.49, "HSE06-D3": -0.68, "ωB97M-V": -0.5}], "agreement": {"margin": 0.05, "all methods": {"on_each_member's_sign": {"agree": 3, "disagree": 0}, "on_each_pair's_order": {"agree": 0, "disagree": 0, "too_close_to_tell": 3}}, "rev-vdW-DF2 against r²SCAN+rVV10": {"on_each_member's_sign": {"agree": 3, "disagree": 0}, "on_each_pair's_order": {"agree": 2, "disagree": 0, "too_close_to_tell": 1}, "mean_difference": 0.0133, "mean_absolute_difference_as_percent_of_the_mean_size": 3.3, "mean_absolute_difference_in_changes_between_members_as_percent_of_their_mean_size": 12.5}, "RPBE-D3 against r²SCAN+rVV10": {"on_each_member's_sign": {"agree": 3, "disagree": 0}, "on_each_pair's_order": {"agree": 2, "disagree": 0, "too_close_to_tell": 1}, "mean_difference": -0.0267, "mean_absolute_difference_as_percent_of_the_mean_size": 6.7, "mean_absolute_difference_in_changes_between_members_as_percent_of_their_mean_size": 25.0}, "HSE06-D3 against r²SCAN+rVV10": {"on_each_member's_sign": {"agree": 3, "disagree": 0}, "on_each_pair's_order": {"agree": 2, "disagree": 0, "too_close_to_tell": 1}, "mean_difference": -0.183, "mean_absolute_difference_as_percent_of_the_mean_size": 45.8, "mean_absolute_difference_in_changes_between_members_as_percent_of_their_mean_size": 100.0}, "ωB97M-V against r²SCAN+rVV10": {"on_each_member's_sign": {"agree": 3, "disagree": 0}, "on_each_pair's_order": {"agree": 0, "disagree": 0, "too_close_to_tell": 3}, "mean_difference": -0.07, "mean_absolute_difference_as_percent_of_the_mean_size": 17.5, "mean_absolute_difference_in_changes_between_members_as_percent_of_their_mean_size": 37.5}}}]}